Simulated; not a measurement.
{"series": "Thermal ALD on Ru(0001) from Ru(C6H6)(chd)", "what_changes": "the co-reactant", "about": "These values are gathered from the members' own records, and the series may have further members that aren't given here. A pair of members is compared in the methods that have both. The methods disagree on it if two put it in opposite orders, each by more than any stated margin, and it's otherwise too close to tell if one is within that margin. Signs are counted likewise. A percentage is null where the mean size is within the margin. Agreement between methods doesn't show that they're right.", "quantities": [{"quantity": "the lowest temperature at which the film grows, limited or not, in K", "methods_and_checks": ["Our own mean-field simulations of thermal ALD on one face of the film, every 25 °C from 50 to 650 °C, with rate constants from plane-wave DFT: rev-vdW-DF2's structures and vibrations, and each functional's single points. Doses are 10 Pa of the precursor for 2 s and 100 Pa of each co-reactant for 10 s. optB88-vdW is close kin to rev-vdW-DF2, and RPBE has no dispersion, which can give a molecule a false barrier to landing. The model has only the film's own surface and buries free carbon only where a quantity says so, so it can miss the decomposition that ends a real window. It assumes that by-products never return, so that an uphill cycle can run, that a dose of Si or B limits itself, and that just one layer of a compound film can react in a cycle, and mixes freely. It also assumes that H and a co-reactant's own species don't crowd the precursor's, though in DFT's layers they do. Many windows rest on that, so a note gives rev-vdW-DF2's value with shared crowding where it differs. Each cycle has its own list of steps, whose choice can change a carbon-bearing precursor's growth hundreds of times, and decide whether there is any. A full layer can jam, since a step's products need their whole size in it, which can give a false lack of growth. Growth can be very sensitive to those sizes: making one residue 7% smaller cut one cycle's a hundredfold, and giving fragments that differ only in H their own sizes, in place of one, moved some onsets by over 200 K, in several functionals alike. Growth counts as the film's where it's near its composition, the precursor doesn't go on depositing with its residues, and no one foreign solid stays favoured, with over one atom a nm² of its foreign elements on the face, through all the doses (in unlimited growth, the precursor's) of the last cycle, or of most of the last ones where they swing. One usually is after some dose, so a real film may be impure. Growth doesn't count as self-limited where a longer dose of the precursor, or of a co-reactant with Al or Zn, was found to raise the deposit steeply, to several layers. All four functionals put every checked deposition from a halide, a carbonyl or RuO4 too far uphill, by about half of its enthalpy's mean size, so a lack of growth, or etching, may be false even where they agree. This model missed our pass mark against published processes (70% of each outcome right, and temperatures within 50 K, better than guessing their median and 75% in order). So did an earlier version, whose cases guided its changes. It ran at its own doses, on flat faces, and is fitted to no case, but wasn't built blind to any. Growth counted, self-limited or not, at any temperature that the paper tried, unless one foreign solid stayed favoured. The figures are rev-vdW-DF2's. Its new cases are too few for a pass. Of 6 processes that grew the metal, it grew it in 3, but all of those are just old cases with one more dose. In 6 that grew an oxide or a nitride, it grew no metal, but nothing else either. For 7 precursors, its temperatures of decomposition were a mean 219 K from the published ones (42% of the absolute temperature; +162 K with its sign), or 120 K (23%; +40 K) if their carbon can become graphite, against 85 K for guessing their median. Many of the published ones are only upper bounds, and one is disputed. On the old cases, which are no test of the changes, it grew the metal in 19 of the 24 that did (RPBE in 4, and rev-vdW-DF2 in 2 if every adsorbate crowds every other), and wrongly in 3 of the 11 that didn't. It was off by 78 K (16%; +58 K) in 18 lowest reported temperatures of growth, against 47 K for guessing, and by 267 K (50%; +255 K) in 8 of decomposition, or 126 K (24%; +37 K) with graphite, against 86 K. Temperatures outside 50 to 650 °C count as those ends, and without graphite 9 of the 15 precursors didn't decompose below 650 °C. Most of the processes that grew the metal burn the ligands of Ru, Rh or Ir, and none confirms the model's growth from a chloride, or of a silicide or an aluminide. The model also missed our pass mark on published processes for Co, Cu, Ni, Pt, W and four nitrides, with no silicide or aluminide among them. They were listed beforehand, but the model was then changed after runs on closely related cycles, and a few weren't calculated. In rev-vdW-DF2 it grew the metal in 13 of 15 that did (7 if every adsorbate crowds every other, and 4 in RPBE), though two of those were only a Cu precursor's own decomposition. The count stayed at 13 until more of nitrogen's steps were added, which made it 14, but that came after these results had been seen, so the gain is no test. It grew the metal in just 2 of 12 more that had been set aside as poorer tests. It grew a conducting nitride in 2 of 10 that did, and only from 450 °C. Of 28 that gave an oxide, another nitride or nothing, it wrongly grew the conductor in 11 (4 with that crowding), and nothing in 14. With O₂ or O₃ as the only co-reactant, all 12 processes of Co, Cu, Ni and W really gave oxides, but it gave the metal in 7. It was off by a mean 122 K (23% of the absolute temperature; +89 K with its sign) in 11 lowest reported temperatures of growth, most of all on the nitrides, against 79 K for guessing their median. In 11 temperatures of decomposition, many only bounds and none on Cu or Ni, it was off by 264 K (51%; +264 K), or 135 K (26%; +84 K) with graphite, against 66 K. Those figures count as 650 °C the 2 that didn't grow below that, and the 7 that didn't decompose (1 with graphite)."], "members": [{"member": "(CH3)2NNH2", "note": "None up to 923 K in rev-vdW-DF2, r²SCAN+rVV10, optB88-vdW and RPBE. With shared crowding, 748 K. The cycles already deposit from 698 K in rev-vdW-DF2 (solid C), 773 K in r²SCAN+rVV10 (solid C) and 623 K in optB88-vdW (solid C), and only the favouring of that solid keeps this from counting. How much of it would form wasn't calculated. The precursor's carbon has no sink in the model's main runs, so any that stays shuts the face, and limits the growth by assumption. A lack of deposition by the precursor alone, or a window's upper end, is therefore no sign that it's stable. In the other limit, if its carbon can also become graphite with no barrier, which may be too easy, the precursor alone first goes on depositing at 50 °C in rev-vdW-DF2. Only bare C atoms and chains become graphite, so any other fragments can jam the face, and delay that by over 100 K."}, {"member": "(CH3)3CNH2", "note": "None up to 923 K in rev-vdW-DF2, r²SCAN+rVV10, optB88-vdW and RPBE. The precursor's carbon has no sink in the model's main runs, so any that stays shuts the face, and limits the growth by assumption. A lack of deposition by the precursor alone, or a window's upper end, is therefore no sign that it's stable. In the other limit, if its carbon can also become graphite with no barrier, which may be too easy, the precursor alone first goes on depositing at 50 °C in rev-vdW-DF2. Only bare C atoms and chains become graphite, so any other fragments can jam the face, and delay that by over 100 K."}, {"member": "CH3CH(CH3)OH", "note": "None up to 923 K in rev-vdW-DF2, r²SCAN+rVV10, optB88-vdW and RPBE. The precursor's carbon has no sink in the model's main runs, so any that stays shuts the face, and limits the growth by assumption. A lack of deposition by the precursor alone, or a window's upper end, is therefore no sign that it's stable. In the other limit, if its carbon can also become graphite with no barrier, which may be too easy, the precursor alone first goes on depositing at 50 °C in rev-vdW-DF2. Only bare C atoms and chains become graphite, so any other fragments can jam the face, and delay that by over 100 K."}, {"member": "CH3CH2I and then H2", "note": "None up to 923 K in rev-vdW-DF2, r²SCAN+rVV10, optB88-vdW and RPBE. The cycles already deposit from 323 K in rev-vdW-DF2 (solid C), 323 K in r²SCAN+rVV10 (solid C) and 323 K in optB88-vdW (solid C), and only the favouring of that solid keeps this from counting. How much of it would form wasn't calculated. The precursor's carbon has no sink in the model's main runs, so any that stays shuts the face, and limits the growth by assumption. A lack of deposition by the precursor alone, or a window's upper end, is therefore no sign that it's stable. In the other limit, if its carbon can also become graphite with no barrier, which may be too easy, the precursor alone first goes on depositing at 50 °C in rev-vdW-DF2. Only bare C atoms and chains become graphite, so any other fragments can jam the face, and delay that by over 100 K. Growth counts as self-limited at 400 to 650 °C in rev-vdW-DF2; 325 to 650 °C in r²SCAN+rVV10; 350 to 650 °C in optB88-vdW, though it's unlimited at a lower temperature. Only thresholds tell the two apart, so it may still rise in step with the dose. "}, {"member": "CH3CH2OH", "note": "None up to 923 K in rev-vdW-DF2, r²SCAN+rVV10, optB88-vdW and RPBE. The precursor's carbon has no sink in the model's main runs, so any that stays shuts the face, and limits the growth by assumption. A lack of deposition by the precursor alone, or a window's upper end, is therefore no sign that it's stable. In the other limit, if its carbon can also become graphite with no barrier, which may be too easy, the precursor alone first goes on depositing at 50 °C in rev-vdW-DF2. Only bare C atoms and chains become graphite, so any other fragments can jam the face, and delay that by over 100 K."}, {"member": "CH3OH", "note": "None up to 923 K in rev-vdW-DF2, r²SCAN+rVV10, optB88-vdW and RPBE. The cycles already deposit from 323 K in rev-vdW-DF2 (solid C), 323 K in r²SCAN+rVV10 (solid C) and 323 K in optB88-vdW (solid C), and only the favouring of that solid keeps this from counting. How much of it would form wasn't calculated. The precursor's carbon has no sink in the model's main runs, so any that stays shuts the face, and limits the growth by assumption. A lack of deposition by the precursor alone, or a window's upper end, is therefore no sign that it's stable. In the other limit, if its carbon can also become graphite with no barrier, which may be too easy, the precursor alone first goes on depositing at 50 °C in rev-vdW-DF2. Only bare C atoms and chains become graphite, so any other fragments can jam the face, and delay that by over 100 K. Growth counts as self-limited at 175 °C in r²SCAN+rVV10, though it's unlimited at a lower temperature. Only thresholds tell the two apart, so it may still rise in step with the dose. "}, {"member": "H2", "note": "None up to 923 K in rev-vdW-DF2, optB88-vdW and RPBE. Perhaps lower in r²SCAN+rVV10. The cycles already deposit from 323 K in rev-vdW-DF2 (solid C) and 323 K in optB88-vdW (solid C), and only the favouring of that solid keeps this from counting. How much of it would form wasn't calculated. The precursor's carbon has no sink in the model's main runs, so any that stays shuts the face, and limits the growth by assumption. A lack of deposition by the precursor alone, or a window's upper end, is therefore no sign that it's stable. In the other limit, if its carbon can also become graphite with no barrier, which may be too easy, the precursor alone first goes on depositing at 50 °C in rev-vdW-DF2. Only bare C atoms and chains become graphite, so any other fragments can jam the face, and delay that by over 100 K. Growth counts as self-limited at 125 and 400 to 650 °C in rev-vdW-DF2; 325 to 650 °C in r²SCAN+rVV10; 100 and 350 to 650 °C in optB88-vdW, though it's unlimited at a lower temperature. Only thresholds tell the two apart, so it may still rise in step with the dose. ", "r²SCAN+rVV10": 323.0}, {"member": "H2O", "note": "None up to 923 K in RPBE. Perhaps lower in r²SCAN+rVV10. With shared crowding, none. The cycles already deposit from 323 K in rev-vdW-DF2 (solid C) and 323 K in optB88-vdW (solid C), and only the favouring of that solid keeps this from counting. How much of it would form wasn't calculated. At 350 °C rev-vdW-DF2 favours solid C after Ru(C6H6)(chd), by 0.57 eV an atom; and RuO2 after H2O, by 0.18 eV an atom. The model keeps such atoms on top, for another dose to remove, so a real film may be less pure, or that solid. The precursor's carbon has no sink in the model's main runs, so any that stays shuts the face, and limits the growth by assumption. A lack of deposition by the precursor alone, or a window's upper end, is therefore no sign that it's stable. In the other limit, if its carbon can also become graphite with no barrier, which may be too easy, the precursor alone first goes on depositing at 50 °C in rev-vdW-DF2. Only bare C atoms and chains become graphite, so any other fragments can jam the face, and delay that by over 100 K. Growth counts as self-limited at 275 to 650 °C in rev-vdW-DF2; 300 to 650 °C in r²SCAN+rVV10; 275 to 650 °C in optB88-vdW, though it's unlimited at a lower temperature. Only thresholds tell the two apart, so it may still rise in step with the dose. ", "r²SCAN+rVV10": 323.0, "optB88-vdW": 598.0}, {"member": "HCHO", "note": "None up to 923 K in rev-vdW-DF2, r²SCAN+rVV10, optB88-vdW and RPBE. The cycles already deposit from 773 K in rev-vdW-DF2 (solid C), 423 K in r²SCAN+rVV10 (solid C) and 773 K in optB88-vdW (solid C), and only the favouring of that solid keeps this from counting. How much of it would form wasn't calculated. The precursor's carbon has no sink in the model's main runs, so any that stays shuts the face, and limits the growth by assumption. A lack of deposition by the precursor alone, or a window's upper end, is therefore no sign that it's stable. In the other limit, if its carbon can also become graphite with no barrier, which may be too easy, the precursor alone first goes on depositing at 50 °C in rev-vdW-DF2. Only bare C atoms and chains become graphite, so any other fragments can jam the face, and delay that by over 100 K. Growth counts as self-limited at 550 to 650 °C in r²SCAN+rVV10, though it's unlimited at a lower temperature. Only thresholds tell the two apart, so it may still rise in step with the dose. "}, {"member": "HCOOH", "note": "None up to 923 K in RPBE. With shared crowding, none. The cycles already deposit from 348 K in rev-vdW-DF2 (solid C), 348 K in r²SCAN+rVV10 (solid C) and 598 K in optB88-vdW (solid C), and only the favouring of that solid keeps this from counting. How much of it would form wasn't calculated. At 400 °C rev-vdW-DF2 favours solid C after Ru(C6H6)(chd), by 0.75 eV an atom. The model keeps such atoms on top, for another dose to remove, so a real film may be less pure, or that solid. The precursor's carbon has no sink in the model's main runs, so any that stays shuts the face, and limits the growth by assumption. A lack of deposition by the precursor alone, or a window's upper end, is therefore no sign that it's stable. In the other limit, if its carbon can also become graphite with no barrier, which may be too easy, the precursor alone first goes on depositing at 50 °C in rev-vdW-DF2. Only bare C atoms and chains become graphite, so any other fragments can jam the face, and delay that by over 100 K. Growth counts as self-limited at 125 and 325 to 650 °C in rev-vdW-DF2; 325 to 650 °C in r²SCAN+rVV10, though it's unlimited at a lower temperature. Only thresholds tell the two apart, so it may still rise in step with the dose. ", "rev-vdW-DF2": 673.0, "r²SCAN+rVV10": 698.0, "optB88-vdW": 673.0}, {"member": "HI and then H2", "note": "None up to 923 K in rev-vdW-DF2, optB88-vdW and RPBE. The cycles already deposit from 323 K in rev-vdW-DF2 (solid C), 323 K in r²SCAN+rVV10 (solid C) and 323 K in optB88-vdW (solid C), and only the favouring of that solid keeps this from counting. How much of it would form wasn't calculated. The precursor's carbon has no sink in the model's main runs, so any that stays shuts the face, and limits the growth by assumption. A lack of deposition by the precursor alone, or a window's upper end, is therefore no sign that it's stable. In the other limit, if its carbon can also become graphite with no barrier, which may be too easy, the precursor alone first goes on depositing at 50 °C in rev-vdW-DF2. Only bare C atoms and chains become graphite, so any other fragments can jam the face, and delay that by over 100 K. Growth counts as self-limited at 125 and 400 to 650 °C in rev-vdW-DF2; 325 to 650 °C in r²SCAN+rVV10; 350 to 650 °C in optB88-vdW, though it's unlimited at a lower temperature. Only thresholds tell the two apart, so it may still rise in step with the dose. ", "r²SCAN+rVV10": 923.0}, {"member": "N2H4", "note": "None up to 923 K in RPBE. Perhaps lower in r²SCAN+rVV10. With shared crowding, 798 K. The cycles already deposit from 323 K in rev-vdW-DF2 (solid C) and 323 K in optB88-vdW (solid C), and only the favouring of that solid keeps this from counting. How much of it would form wasn't calculated. At 375 °C rev-vdW-DF2 favours solid C after Ru(C6H6)(chd), by 0.66 eV an atom. The model keeps such atoms on top, for another dose to remove, so a real film may be less pure, or that solid. The precursor's carbon has no sink in the model's main runs, so any that stays shuts the face, and limits the growth by assumption. A lack of deposition by the precursor alone, or a window's upper end, is therefore no sign that it's stable. In the other limit, if its carbon can also become graphite with no barrier, which may be too easy, the precursor alone first goes on depositing at 50 °C in rev-vdW-DF2. Only bare C atoms and chains become graphite, so any other fragments can jam the face, and delay that by over 100 K. Growth counts as self-limited at 300 to 650 °C in rev-vdW-DF2; 350 to 650 °C in r²SCAN+rVV10; 300 to 650 °C in optB88-vdW, though it's unlimited at a lower temperature. Only thresholds tell the two apart, so it may still rise in step with the dose. ", "rev-vdW-DF2": 623.0, "r²SCAN+rVV10": 323.0, "optB88-vdW": 623.0}, {"member": "N2O", "note": "None up to 923 K in RPBE. With shared crowding, none. How much of it would form wasn't calculated. At 375 °C rev-vdW-DF2 favours solid C after Ru(C6H6)(chd), by 0.61 eV an atom; and RuO2 after N2O, by 0.05 eV an atom. The model keeps such atoms on top, for another dose to remove, so a real film may be less pure, or that solid. The precursor's carbon has no sink in the model's main runs, so any that stays shuts the face, and limits the growth by assumption. A lack of deposition by the precursor alone, or a window's upper end, is therefore no sign that it's stable. In the other limit, if its carbon can also become graphite with no barrier, which may be too easy, the precursor alone first goes on depositing at 50 °C in rev-vdW-DF2. Only bare C atoms and chains become graphite, so any other fragments can jam the face, and delay that by over 100 K.", "rev-vdW-DF2": 598.0, "r²SCAN+rVV10": 623.0, "optB88-vdW": 598.0}, {"member": "NH3", "note": "None up to 923 K in RPBE. With shared crowding, 773 K. The cycles already deposit from 323 K in rev-vdW-DF2 (solid C), 323 K in r²SCAN+rVV10 (solid C) and 323 K in optB88-vdW (solid C), and only the favouring of that solid keeps this from counting. How much of it would form wasn't calculated. At 400 °C rev-vdW-DF2 favours solid C after Ru(C6H6)(chd), by 0.68 eV an atom. The model keeps such atoms on top, for another dose to remove, so a real film may be less pure, or that solid. The precursor's carbon has no sink in the model's main runs, so any that stays shuts the face, and limits the growth by assumption. A lack of deposition by the precursor alone, or a window's upper end, is therefore no sign that it's stable. In the other limit, if its carbon can also become graphite with no barrier, which may be too easy, the precursor alone first goes on depositing at 50 °C in rev-vdW-DF2. Only bare C atoms and chains become graphite, so any other fragments can jam the face, and delay that by over 100 K. Growth counts as self-limited at 350 to 650 °C in rev-vdW-DF2; 400 to 650 °C in r²SCAN+rVV10; 350 to 650 °C in optB88-vdW, though it's unlimited at a lower temperature. Only thresholds tell the two apart, so it may still rise in step with the dose. ", "rev-vdW-DF2": 673.0, "optB88-vdW": 698.0}, {"member": "NH3 and then H2", "note": "None up to 923 K in RPBE. With shared crowding, 773 K. The cycles already deposit from 323 K in rev-vdW-DF2 (solid C), 323 K in r²SCAN+rVV10 (solid C) and 323 K in optB88-vdW (solid C), and only the favouring of that solid keeps this from counting. How much of it would form wasn't calculated. At 400 °C rev-vdW-DF2 favours solid C after Ru(C6H6)(chd), by 0.75 eV an atom; and C after NH3, by 0.22 eV an atom. The model keeps such atoms on top, for another dose to remove, so a real film may be less pure, or that solid. The precursor's carbon has no sink in the model's main runs, so any that stays shuts the face, and limits the growth by assumption. A lack of deposition by the precursor alone, or a window's upper end, is therefore no sign that it's stable. In the other limit, if its carbon can also become graphite with no barrier, which may be too easy, the precursor alone first goes on depositing at 50 °C in rev-vdW-DF2. Only bare C atoms and chains become graphite, so any other fragments can jam the face, and delay that by over 100 K. Growth counts as self-limited at 125 and 350 to 650 °C in rev-vdW-DF2; 325 to 650 °C in r²SCAN+rVV10; 100 and 325 to 650 °C in optB88-vdW, though it's unlimited at a lower temperature. Only thresholds tell the two apart, so it may still rise in step with the dose. ", "rev-vdW-DF2": 673.0, "r²SCAN+rVV10": 698.0, "optB88-vdW": 673.0}, {"member": "O2", "note": "None up to 923 K in RPBE. With shared crowding, none. How much of it would form wasn't calculated. At 350 °C rev-vdW-DF2 favours solid C after Ru(C6H6)(chd), by 0.57 eV an atom; and RuO2 after O2, by 0.64 eV an atom. The model keeps such atoms on top, for another dose to remove, so a real film may be less pure, or that solid. Its outcome depends on steps whose tops weren't found. The precursor's carbon has no sink in the model's main runs, so any that stays shuts the face, and limits the growth by assumption. A lack of deposition by the precursor alone, or a window's upper end, is therefore no sign that it's stable. In the other limit, if its carbon can also become graphite with no barrier, which may be too easy, the precursor alone first goes on depositing at 50 °C in rev-vdW-DF2. Only bare C atoms and chains become graphite, so any other fragments can jam the face, and delay that by over 100 K. RuO2 leaves as fast as its vapour pressure in the model allows at 500 °C in RPBE. That rate is an upper bound, and the pressure can be several powers of ten off, so any etching, onset or end of growth there is unsure. Up to 400 °C the film is etched as RuO4 in only some functionals (350 to 400 °C in RPBE), so that may be their error.", "r²SCAN+rVV10": 598.0, "optB88-vdW": 598.0}, {"member": "O2 and then CH3OH", "note": "None up to 923 K in RPBE. With shared crowding, 748 K. The cycles already deposit from 423 K in r²SCAN+rVV10 (solid C), and only the favouring of that solid keeps this from counting. How much of it would form wasn't calculated. At 275 °C rev-vdW-DF2 favours solid C after Ru(C6H6)(chd), by 0.55 eV an atom; and RuO2 after O2, by 0.70 eV an atom; and C after CH3OH, by 0.31 eV an atom. The model keeps such atoms on top, for another dose to remove, so a real film may be less pure, or that solid. Its outcome depends on steps whose tops weren't found. The precursor's carbon has no sink in the model's main runs, so any that stays shuts the face, and limits the growth by assumption. A lack of deposition by the precursor alone, or a window's upper end, is therefore no sign that it's stable. In the other limit, if its carbon can also become graphite with no barrier, which may be too easy, the precursor alone first goes on depositing at 50 °C in rev-vdW-DF2. Only bare C atoms and chains become graphite, so any other fragments can jam the face, and delay that by over 100 K. RuO2 leaves as fast as its vapour pressure in the model allows at 500 °C in RPBE. That rate is an upper bound, and the pressure can be several powers of ten off, so any etching, onset or end of growth there is unsure. Growth counts as self-limited at 300 to 650 °C in r²SCAN+rVV10, though it's unlimited at a lower temperature. Only thresholds tell the two apart, so it may still rise in step with the dose. Up to 400 °C the film is etched as RuO4 in only some functionals (325 to 400 °C in RPBE), so that may be their error.", "rev-vdW-DF2": 423.0, "optB88-vdW": 448.0}, {"member": "O2 and then H2", "note": "None up to 923 K in RPBE. With shared crowding, 748 K. The cycles already deposit from 473 K in r²SCAN+rVV10 (solid C), and only the favouring of that solid keeps this from counting. How much of it would form wasn't calculated. At 300 °C rev-vdW-DF2 favours solid C after Ru(C6H6)(chd), by 0.56 eV an atom; and RuO2 after O2, by 0.68 eV an atom. The model keeps such atoms on top, for another dose to remove, so a real film may be less pure, or that solid. Its outcome depends on steps whose tops weren't found. The precursor's carbon has no sink in the model's main runs, so any that stays shuts the face, and limits the growth by assumption. A lack of deposition by the precursor alone, or a window's upper end, is therefore no sign that it's stable. In the other limit, if its carbon can also become graphite with no barrier, which may be too easy, the precursor alone first goes on depositing at 50 °C in rev-vdW-DF2. Only bare C atoms and chains become graphite, so any other fragments can jam the face, and delay that by over 100 K. RuO2 leaves as fast as its vapour pressure in the model allows at 500 °C in RPBE. That rate is an upper bound, and the pressure can be several powers of ten off, so any etching, onset or end of growth there is unsure. Growth counts as self-limited at 275 to 650 °C in r²SCAN+rVV10, though it's unlimited at a lower temperature. Only thresholds tell the two apart, so it may still rise in step with the dose. Up to 400 °C the film is etched as RuO4 in only some functionals (350 to 400 °C in RPBE), so that may be their error.", "rev-vdW-DF2": 448.0, "r²SCAN+rVV10": 548.0, "optB88-vdW": 448.0}, {"member": "O2 and then NH3", "note": "None up to 923 K in RPBE. With shared crowding, 873 K. How much of it would form wasn't calculated. At 350 °C rev-vdW-DF2 favours solid C after Ru(C6H6)(chd), by 0.57 eV an atom; and RuO2 after O2, by 0.64 eV an atom; and RuO2 after NH3, by 0.34 eV an atom. The model keeps such atoms on top, for another dose to remove, so a real film may be less pure, or that solid. Its outcome depends on steps whose tops weren't found. The precursor's carbon has no sink in the model's main runs, so any that stays shuts the face, and limits the growth by assumption. A lack of deposition by the precursor alone, or a window's upper end, is therefore no sign that it's stable. In the other limit, if its carbon can also become graphite with no barrier, which may be too easy, the precursor alone first goes on depositing at 50 °C in rev-vdW-DF2. Only bare C atoms and chains become graphite, so any other fragments can jam the face, and delay that by over 100 K. RuO2 leaves as fast as its vapour pressure in the model allows at 500 °C in RPBE. That rate is an upper bound, and the pressure can be several powers of ten off, so any etching, onset or end of growth there is unsure. Up to 400 °C the film is etched as RuO4 in only some functionals (350 to 400 °C in RPBE), so that may be their error.", "r²SCAN+rVV10": 598.0, "optB88-vdW": 598.0}, {"member": "O3", "note": "None up to 923 K in RPBE. With shared crowding, none. How much of it would form wasn't calculated. At 350 °C rev-vdW-DF2 favours solid C after Ru(C6H6)(chd), by 0.57 eV an atom; and RuO2 after O3, by 0.77 eV an atom. The model keeps such atoms on top, for another dose to remove, so a real film may be less pure, or that solid. Its outcome depends on steps whose tops weren't found. The precursor's carbon has no sink in the model's main runs, so any that stays shuts the face, and limits the growth by assumption. A lack of deposition by the precursor alone, or a window's upper end, is therefore no sign that it's stable. In the other limit, if its carbon can also become graphite with no barrier, which may be too easy, the precursor alone first goes on depositing at 50 °C in rev-vdW-DF2. Only bare C atoms and chains become graphite, so any other fragments can jam the face, and delay that by over 100 K. Up to 400 °C the film is etched as RuO4 in only some functionals (350 to 400 °C in RPBE), so that may be their error.", "r²SCAN+rVV10": 598.0, "optB88-vdW": 598.0}, {"member": "O3 and then H2", "note": "None up to 923 K in RPBE. With shared crowding, 773 K. The cycles already deposit from 473 K in r²SCAN+rVV10 (solid C), and only the favouring of that solid keeps this from counting. How much of it would form wasn't calculated. At 300 °C rev-vdW-DF2 favours solid C after Ru(C6H6)(chd), by 0.56 eV an atom; and RuO2 after O3, by 0.80 eV an atom. The model keeps such atoms on top, for another dose to remove, so a real film may be less pure, or that solid. Its outcome depends on steps whose tops weren't found. The precursor's carbon has no sink in the model's main runs, so any that stays shuts the face, and limits the growth by assumption. A lack of deposition by the precursor alone, or a window's upper end, is therefore no sign that it's stable. In the other limit, if its carbon can also become graphite with no barrier, which may be too easy, the precursor alone first goes on depositing at 50 °C in rev-vdW-DF2. Only bare C atoms and chains become graphite, so any other fragments can jam the face, and delay that by over 100 K. Growth counts as self-limited at 275 to 650 °C in r²SCAN+rVV10, though it's unlimited at a lower temperature. Only thresholds tell the two apart, so it may still rise in step with the dose. Up to 400 °C the film is etched as RuO4 in only some functionals (350 to 400 °C in RPBE), so that may be their error.", "rev-vdW-DF2": 448.0, "r²SCAN+rVV10": 548.0, "optB88-vdW": 448.0}, {"member": "chd", "note": "None up to 923 K in rev-vdW-DF2, optB88-vdW and RPBE. Perhaps lower in r²SCAN+rVV10. The cycles already deposit from 323 K in rev-vdW-DF2 (solid C) and 323 K in optB88-vdW (solid C), and only the favouring of that solid keeps this from counting. How much of it would form wasn't calculated. The precursor's carbon has no sink in the model's main runs, so any that stays shuts the face, and limits the growth by assumption. A lack of deposition by the precursor alone, or a window's upper end, is therefore no sign that it's stable. In the other limit, if its carbon can also become graphite with no barrier, which may be too easy, the precursor alone first goes on depositing at 50 °C in rev-vdW-DF2. Only bare C atoms and chains become graphite, so any other fragments can jam the face, and delay that by over 100 K. Growth counts as self-limited at 125 °C in rev-vdW-DF2, though it's unlimited at a lower temperature. Only thresholds tell the two apart, so it may still rise in step with the dose.", "r²SCAN+rVV10": 323.0}]}, {"quantity": "the width of the film's window of self-limited growth up to 400 °C, in K (25 for each temperature in it)", "methods_and_checks": ["Our own mean-field simulations of thermal ALD on one face of the film, every 25 °C from 50 to 650 °C, with rate constants from plane-wave DFT: rev-vdW-DF2's structures and vibrations, and each functional's single points. Doses are 10 Pa of the precursor for 2 s and 100 Pa of each co-reactant for 10 s. optB88-vdW is close kin to rev-vdW-DF2, and RPBE has no dispersion, which can give a molecule a false barrier to landing. The model has only the film's own surface and buries free carbon only where a quantity says so, so it can miss the decomposition that ends a real window. It assumes that by-products never return, so that an uphill cycle can run, that a dose of Si or B limits itself, and that just one layer of a compound film can react in a cycle, and mixes freely. It also assumes that H and a co-reactant's own species don't crowd the precursor's, though in DFT's layers they do. Many windows rest on that, so a note gives rev-vdW-DF2's value with shared crowding where it differs. Each cycle has its own list of steps, whose choice can change a carbon-bearing precursor's growth hundreds of times, and decide whether there is any. A full layer can jam, since a step's products need their whole size in it, which can give a false lack of growth. Growth can be very sensitive to those sizes: making one residue 7% smaller cut one cycle's a hundredfold, and giving fragments that differ only in H their own sizes, in place of one, moved some onsets by over 200 K, in several functionals alike. Growth counts as the film's where it's near its composition, the precursor doesn't go on depositing with its residues, and no one foreign solid stays favoured, with over one atom a nm² of its foreign elements on the face, through all the doses (in unlimited growth, the precursor's) of the last cycle, or of most of the last ones where they swing. One usually is after some dose, so a real film may be impure. Growth doesn't count as self-limited where a longer dose of the precursor, or of a co-reactant with Al or Zn, was found to raise the deposit steeply, to several layers. All four functionals put every checked deposition from a halide, a carbonyl or RuO4 too far uphill, by about half of its enthalpy's mean size, so a lack of growth, or etching, may be false even where they agree. This model missed our pass mark against published processes (70% of each outcome right, and temperatures within 50 K, better than guessing their median and 75% in order). So did an earlier version, whose cases guided its changes. It ran at its own doses, on flat faces, and is fitted to no case, but wasn't built blind to any. Growth counted, self-limited or not, at any temperature that the paper tried, unless one foreign solid stayed favoured. The figures are rev-vdW-DF2's. Its new cases are too few for a pass. Of 6 processes that grew the metal, it grew it in 3, but all of those are just old cases with one more dose. In 6 that grew an oxide or a nitride, it grew no metal, but nothing else either. For 7 precursors, its temperatures of decomposition were a mean 219 K from the published ones (42% of the absolute temperature; +162 K with its sign), or 120 K (23%; +40 K) if their carbon can become graphite, against 85 K for guessing their median. Many of the published ones are only upper bounds, and one is disputed. On the old cases, which are no test of the changes, it grew the metal in 19 of the 24 that did (RPBE in 4, and rev-vdW-DF2 in 2 if every adsorbate crowds every other), and wrongly in 3 of the 11 that didn't. It was off by 78 K (16%; +58 K) in 18 lowest reported temperatures of growth, against 47 K for guessing, and by 267 K (50%; +255 K) in 8 of decomposition, or 126 K (24%; +37 K) with graphite, against 86 K. Temperatures outside 50 to 650 °C count as those ends, and without graphite 9 of the 15 precursors didn't decompose below 650 °C. Most of the processes that grew the metal burn the ligands of Ru, Rh or Ir, and none confirms the model's growth from a chloride, or of a silicide or an aluminide. The model also missed our pass mark on published processes for Co, Cu, Ni, Pt, W and four nitrides, with no silicide or aluminide among them. They were listed beforehand, but the model was then changed after runs on closely related cycles, and a few weren't calculated. In rev-vdW-DF2 it grew the metal in 13 of 15 that did (7 if every adsorbate crowds every other, and 4 in RPBE), though two of those were only a Cu precursor's own decomposition. The count stayed at 13 until more of nitrogen's steps were added, which made it 14, but that came after these results had been seen, so the gain is no test. It grew the metal in just 2 of 12 more that had been set aside as poorer tests. It grew a conducting nitride in 2 of 10 that did, and only from 450 °C. Of 28 that gave an oxide, another nitride or nothing, it wrongly grew the conductor in 11 (4 with that crowding), and nothing in 14. With O₂ or O₃ as the only co-reactant, all 12 processes of Co, Cu, Ni and W really gave oxides, but it gave the metal in 7. It was off by a mean 122 K (23% of the absolute temperature; +89 K with its sign) in 11 lowest reported temperatures of growth, most of all on the nitrides, against 79 K for guessing their median. In 11 temperatures of decomposition, many only bounds and none on Cu or Ni, it was off by 264 K (51%; +264 K), or 135 K (26%; +84 K) with graphite, against 66 K. Those figures count as 650 °C the 2 that didn't grow below that, and the 7 that didn't decompose (1 with graphite)."], "members": [{"member": "(CH3)2NNH2", "note": "The precursor's carbon has no sink in the model's main runs, so any that stays shuts the face, and limits the growth by assumption. A lack of deposition by the precursor alone, or a window's upper end, is therefore no sign that it's stable. In the other limit, if its carbon can also become graphite with no barrier, which may be too easy, the precursor alone first goes on depositing at 50 °C in rev-vdW-DF2. Only bare C atoms and chains become graphite, so any other fragments can jam the face, and delay that by over 100 K.", "rev-vdW-DF2": 0.0, "r²SCAN+rVV10": 0.0, "optB88-vdW": 0.0, "RPBE": 0.0}, {"member": "(CH3)3CNH2", "note": "The precursor's carbon has no sink in the model's main runs, so any that stays shuts the face, and limits the growth by assumption. A lack of deposition by the precursor alone, or a window's upper end, is therefore no sign that it's stable. In the other limit, if its carbon can also become graphite with no barrier, which may be too easy, the precursor alone first goes on depositing at 50 °C in rev-vdW-DF2. Only bare C atoms and chains become graphite, so any other fragments can jam the face, and delay that by over 100 K.", "rev-vdW-DF2": 0.0, "r²SCAN+rVV10": 0.0, "optB88-vdW": 0.0, "RPBE": 0.0}, {"member": "CH3CH(CH3)OH", "note": "The precursor's carbon has no sink in the model's main runs, so any that stays shuts the face, and limits the growth by assumption. A lack of deposition by the precursor alone, or a window's upper end, is therefore no sign that it's stable. In the other limit, if its carbon can also become graphite with no barrier, which may be too easy, the precursor alone first goes on depositing at 50 °C in rev-vdW-DF2. Only bare C atoms and chains become graphite, so any other fragments can jam the face, and delay that by over 100 K.", "rev-vdW-DF2": 0.0, "r²SCAN+rVV10": 0.0, "optB88-vdW": 0.0, "RPBE": 0.0}, {"member": "CH3CH2I and then H2", "note": "The precursor's carbon has no sink in the model's main runs, so any that stays shuts the face, and limits the growth by assumption. A lack of deposition by the precursor alone, or a window's upper end, is therefore no sign that it's stable. In the other limit, if its carbon can also become graphite with no barrier, which may be too easy, the precursor alone first goes on depositing at 50 °C in rev-vdW-DF2. Only bare C atoms and chains become graphite, so any other fragments can jam the face, and delay that by over 100 K. Growth counts as self-limited at 400 to 650 °C in rev-vdW-DF2; 325 to 650 °C in r²SCAN+rVV10; 350 to 650 °C in optB88-vdW, though it's unlimited at a lower temperature. Only thresholds tell the two apart, so it may still rise in step with the dose. ", "rev-vdW-DF2": 0.0, "r²SCAN+rVV10": 0.0, "optB88-vdW": 0.0, "RPBE": 0.0}, {"member": "CH3CH2OH", "note": "The precursor's carbon has no sink in the model's main runs, so any that stays shuts the face, and limits the growth by assumption. A lack of deposition by the precursor alone, or a window's upper end, is therefore no sign that it's stable. In the other limit, if its carbon can also become graphite with no barrier, which may be too easy, the precursor alone first goes on depositing at 50 °C in rev-vdW-DF2. Only bare C atoms and chains become graphite, so any other fragments can jam the face, and delay that by over 100 K.", "rev-vdW-DF2": 0.0, "r²SCAN+rVV10": 0.0, "optB88-vdW": 0.0, "RPBE": 0.0}, {"member": "CH3OH", "note": "The precursor's carbon has no sink in the model's main runs, so any that stays shuts the face, and limits the growth by assumption. A lack of deposition by the precursor alone, or a window's upper end, is therefore no sign that it's stable. In the other limit, if its carbon can also become graphite with no barrier, which may be too easy, the precursor alone first goes on depositing at 50 °C in rev-vdW-DF2. Only bare C atoms and chains become graphite, so any other fragments can jam the face, and delay that by over 100 K. Growth counts as self-limited at 175 °C in r²SCAN+rVV10, though it's unlimited at a lower temperature. Only thresholds tell the two apart, so it may still rise in step with the dose. ", "rev-vdW-DF2": 0.0, "r²SCAN+rVV10": 0.0, "optB88-vdW": 0.0, "RPBE": 0.0}, {"member": "H2", "note": "The precursor's carbon has no sink in the model's main runs, so any that stays shuts the face, and limits the growth by assumption. A lack of deposition by the precursor alone, or a window's upper end, is therefore no sign that it's stable. In the other limit, if its carbon can also become graphite with no barrier, which may be too easy, the precursor alone first goes on depositing at 50 °C in rev-vdW-DF2. Only bare C atoms and chains become graphite, so any other fragments can jam the face, and delay that by over 100 K. Growth counts as self-limited at 125 and 400 to 650 °C in rev-vdW-DF2; 325 to 650 °C in r²SCAN+rVV10; 100 and 350 to 650 °C in optB88-vdW, though it's unlimited at a lower temperature. Only thresholds tell the two apart, so it may still rise in step with the dose. ", "rev-vdW-DF2": 0.0, "r²SCAN+rVV10": 0.0, "optB88-vdW": 0.0, "RPBE": 0.0}, {"member": "H2O", "note": "With shared crowding, 0 K. The precursor's own deposition leaves 0 K of rev-vdW-DF2's window if its carbon can also become graphite with no barrier. At 350 °C rev-vdW-DF2 favours solid C after Ru(C6H6)(chd), by 0.57 eV an atom; and RuO2 after H2O, by 0.18 eV an atom. The model keeps such atoms on top, for another dose to remove, so a real film may be less pure, or that solid. The precursor's carbon has no sink in the model's main runs, so any that stays shuts the face, and limits the growth by assumption. A lack of deposition by the precursor alone, or a window's upper end, is therefore no sign that it's stable. In the other limit, if its carbon can also become graphite with no barrier, which may be too easy, the precursor alone first goes on depositing at 50 °C in rev-vdW-DF2. Only bare C atoms and chains become graphite, so any other fragments can jam the face, and delay that by over 100 K. Growth counts as self-limited at 275 to 650 °C in rev-vdW-DF2; 300 to 650 °C in r²SCAN+rVV10; 275 to 650 °C in optB88-vdW, though it's unlimited at a lower temperature. Only thresholds tell the two apart, so it may still rise in step with the dose. ", "rev-vdW-DF2": 125.0, "r²SCAN+rVV10": 75.0, "optB88-vdW": 100.0, "RPBE": 0.0}, {"member": "HCHO", "note": "The precursor's carbon has no sink in the model's main runs, so any that stays shuts the face, and limits the growth by assumption. A lack of deposition by the precursor alone, or a window's upper end, is therefore no sign that it's stable. In the other limit, if its carbon can also become graphite with no barrier, which may be too easy, the precursor alone first goes on depositing at 50 °C in rev-vdW-DF2. Only bare C atoms and chains become graphite, so any other fragments can jam the face, and delay that by over 100 K. Growth counts as self-limited at 550 to 650 °C in r²SCAN+rVV10, though it's unlimited at a lower temperature. Only thresholds tell the two apart, so it may still rise in step with the dose. ", "rev-vdW-DF2": 0.0, "r²SCAN+rVV10": 0.0, "optB88-vdW": 0.0, "RPBE": 0.0}, {"member": "HCOOH", "note": "With shared crowding, 0 K. The precursor's own deposition leaves 0 K of rev-vdW-DF2's window if its carbon can also become graphite with no barrier. At 400 °C rev-vdW-DF2 favours solid C after Ru(C6H6)(chd), by 0.75 eV an atom. The model keeps such atoms on top, for another dose to remove, so a real film may be less pure, or that solid. The precursor's carbon has no sink in the model's main runs, so any that stays shuts the face, and limits the growth by assumption. A lack of deposition by the precursor alone, or a window's upper end, is therefore no sign that it's stable. In the other limit, if its carbon can also become graphite with no barrier, which may be too easy, the precursor alone first goes on depositing at 50 °C in rev-vdW-DF2. Only bare C atoms and chains become graphite, so any other fragments can jam the face, and delay that by over 100 K. Growth counts as self-limited at 125 and 325 to 650 °C in rev-vdW-DF2; 325 to 650 °C in r²SCAN+rVV10, though it's unlimited at a lower temperature. Only thresholds tell the two apart, so it may still rise in step with the dose. ", "rev-vdW-DF2": 25.0, "r²SCAN+rVV10": 0.0, "optB88-vdW": 25.0, "RPBE": 0.0}, {"member": "HI and then H2", "note": "The precursor's carbon has no sink in the model's main runs, so any that stays shuts the face, and limits the growth by assumption. A lack of deposition by the precursor alone, or a window's upper end, is therefore no sign that it's stable. In the other limit, if its carbon can also become graphite with no barrier, which may be too easy, the precursor alone first goes on depositing at 50 °C in rev-vdW-DF2. Only bare C atoms and chains become graphite, so any other fragments can jam the face, and delay that by over 100 K. Growth counts as self-limited at 125 and 400 to 650 °C in rev-vdW-DF2; 325 to 650 °C in r²SCAN+rVV10; 350 to 650 °C in optB88-vdW, though it's unlimited at a lower temperature. Only thresholds tell the two apart, so it may still rise in step with the dose. ", "rev-vdW-DF2": 0.0, "r²SCAN+rVV10": 0.0, "optB88-vdW": 0.0, "RPBE": 0.0}, {"member": "N2H4", "note": "With shared crowding, 0 K. The precursor's own deposition leaves 0 K of rev-vdW-DF2's window if its carbon can also become graphite with no barrier. At 375 °C rev-vdW-DF2 favours solid C after Ru(C6H6)(chd), by 0.66 eV an atom. The model keeps such atoms on top, for another dose to remove, so a real film may be less pure, or that solid. The precursor's carbon has no sink in the model's main runs, so any that stays shuts the face, and limits the growth by assumption. A lack of deposition by the precursor alone, or a window's upper end, is therefore no sign that it's stable. In the other limit, if its carbon can also become graphite with no barrier, which may be too easy, the precursor alone first goes on depositing at 50 °C in rev-vdW-DF2. Only bare C atoms and chains become graphite, so any other fragments can jam the face, and delay that by over 100 K. Growth counts as self-limited at 300 to 650 °C in rev-vdW-DF2; 350 to 650 °C in r²SCAN+rVV10; 300 to 650 °C in optB88-vdW, though it's unlimited at a lower temperature. Only thresholds tell the two apart, so it may still rise in step with the dose. ", "rev-vdW-DF2": 75.0, "r²SCAN+rVV10": 25.0, "optB88-vdW": 75.0, "RPBE": 0.0}, {"member": "N2O", "note": "With shared crowding, 0 K. The precursor's own deposition leaves 0 K of rev-vdW-DF2's window if its carbon can also become graphite with no barrier. At 375 °C rev-vdW-DF2 favours solid C after Ru(C6H6)(chd), by 0.61 eV an atom; and RuO2 after N2O, by 0.05 eV an atom. The model keeps such atoms on top, for another dose to remove, so a real film may be less pure, or that solid. The precursor's carbon has no sink in the model's main runs, so any that stays shuts the face, and limits the growth by assumption. A lack of deposition by the precursor alone, or a window's upper end, is therefore no sign that it's stable. In the other limit, if its carbon can also become graphite with no barrier, which may be too easy, the precursor alone first goes on depositing at 50 °C in rev-vdW-DF2. Only bare C atoms and chains become graphite, so any other fragments can jam the face, and delay that by over 100 K.", "rev-vdW-DF2": 100.0, "r²SCAN+rVV10": 75.0, "optB88-vdW": 100.0, "RPBE": 0.0}, {"member": "NH3", "note": "With shared crowding, 0 K. The precursor's own deposition leaves 0 K of rev-vdW-DF2's window if its carbon can also become graphite with no barrier. At 400 °C rev-vdW-DF2 favours solid C after Ru(C6H6)(chd), by 0.68 eV an atom. The model keeps such atoms on top, for another dose to remove, so a real film may be less pure, or that solid. The precursor's carbon has no sink in the model's main runs, so any that stays shuts the face, and limits the growth by assumption. A lack of deposition by the precursor alone, or a window's upper end, is therefore no sign that it's stable. In the other limit, if its carbon can also become graphite with no barrier, which may be too easy, the precursor alone first goes on depositing at 50 °C in rev-vdW-DF2. Only bare C atoms and chains become graphite, so any other fragments can jam the face, and delay that by over 100 K. Growth counts as self-limited at 350 to 650 °C in rev-vdW-DF2; 400 to 650 °C in r²SCAN+rVV10; 350 to 650 °C in optB88-vdW, though it's unlimited at a lower temperature. Only thresholds tell the two apart, so it may still rise in step with the dose. ", "rev-vdW-DF2": 25.0, "r²SCAN+rVV10": 0.0, "optB88-vdW": 0.0, "RPBE": 0.0}, {"member": "NH3 and then H2", "note": "With shared crowding, 0 K. The precursor's own deposition leaves 0 K of rev-vdW-DF2's window if its carbon can also become graphite with no barrier. At 400 °C rev-vdW-DF2 favours solid C after Ru(C6H6)(chd), by 0.75 eV an atom; and C after NH3, by 0.22 eV an atom. The model keeps such atoms on top, for another dose to remove, so a real film may be less pure, or that solid. The precursor's carbon has no sink in the model's main runs, so any that stays shuts the face, and limits the growth by assumption. A lack of deposition by the precursor alone, or a window's upper end, is therefore no sign that it's stable. In the other limit, if its carbon can also become graphite with no barrier, which may be too easy, the precursor alone first goes on depositing at 50 °C in rev-vdW-DF2. Only bare C atoms and chains become graphite, so any other fragments can jam the face, and delay that by over 100 K. Growth counts as self-limited at 125 and 350 to 650 °C in rev-vdW-DF2; 325 to 650 °C in r²SCAN+rVV10; 100 and 325 to 650 °C in optB88-vdW, though it's unlimited at a lower temperature. Only thresholds tell the two apart, so it may still rise in step with the dose. ", "rev-vdW-DF2": 25.0, "r²SCAN+rVV10": 0.0, "optB88-vdW": 25.0, "RPBE": 0.0}, {"member": "O2", "note": "With shared crowding, 0 K. The precursor's own deposition leaves 0 K of rev-vdW-DF2's window if its carbon can also become graphite with no barrier. At 350 °C rev-vdW-DF2 favours solid C after Ru(C6H6)(chd), by 0.57 eV an atom; and RuO2 after O2, by 0.64 eV an atom. The model keeps such atoms on top, for another dose to remove, so a real film may be less pure, or that solid. Its outcome depends on steps whose tops weren't found. The precursor's carbon has no sink in the model's main runs, so any that stays shuts the face, and limits the growth by assumption. A lack of deposition by the precursor alone, or a window's upper end, is therefore no sign that it's stable. In the other limit, if its carbon can also become graphite with no barrier, which may be too easy, the precursor alone first goes on depositing at 50 °C in rev-vdW-DF2. Only bare C atoms and chains become graphite, so any other fragments can jam the face, and delay that by over 100 K. RuO2 leaves as fast as its vapour pressure in the model allows at 500 °C in RPBE. That rate is an upper bound, and the pressure can be several powers of ten off, so any etching, onset or end of growth there is unsure. Up to 400 °C the film is etched as RuO4 in only some functionals (350 to 400 °C in RPBE), so that may be their error.", "rev-vdW-DF2": 125.0, "r²SCAN+rVV10": 100.0, "optB88-vdW": 100.0, "RPBE": 0.0}, {"member": "O2 and then CH3OH", "note": "With shared crowding, 0 K. The precursor's own deposition leaves 100 K of rev-vdW-DF2's window if its carbon can also become graphite with no barrier. At 275 °C rev-vdW-DF2 favours solid C after Ru(C6H6)(chd), by 0.55 eV an atom; and RuO2 after O2, by 0.70 eV an atom; and C after CH3OH, by 0.31 eV an atom. The model keeps such atoms on top, for another dose to remove, so a real film may be less pure, or that solid. Its outcome depends on steps whose tops weren't found. The precursor's carbon has no sink in the model's main runs, so any that stays shuts the face, and limits the growth by assumption. A lack of deposition by the precursor alone, or a window's upper end, is therefore no sign that it's stable. In the other limit, if its carbon can also become graphite with no barrier, which may be too easy, the precursor alone first goes on depositing at 50 °C in rev-vdW-DF2. Only bare C atoms and chains become graphite, so any other fragments can jam the face, and delay that by over 100 K. RuO2 leaves as fast as its vapour pressure in the model allows at 500 °C in RPBE. That rate is an upper bound, and the pressure can be several powers of ten off, so any etching, onset or end of growth there is unsure. Growth counts as self-limited at 300 to 650 °C in r²SCAN+rVV10, though it's unlimited at a lower temperature. Only thresholds tell the two apart, so it may still rise in step with the dose. Up to 400 °C the film is etched as RuO4 in only some functionals (325 to 400 °C in RPBE), so that may be their error.", "rev-vdW-DF2": 275.0, "r²SCAN+rVV10": 125.0, "optB88-vdW": 250.0, "RPBE": 0.0}, {"member": "O2 and then H2", "note": "With shared crowding, 0 K. The precursor's own deposition leaves 75 K of rev-vdW-DF2's window if its carbon can also become graphite with no barrier. At 300 °C rev-vdW-DF2 favours solid C after Ru(C6H6)(chd), by 0.56 eV an atom; and RuO2 after O2, by 0.68 eV an atom. The model keeps such atoms on top, for another dose to remove, so a real film may be less pure, or that solid. Its outcome depends on steps whose tops weren't found. The precursor's carbon has no sink in the model's main runs, so any that stays shuts the face, and limits the growth by assumption. A lack of deposition by the precursor alone, or a window's upper end, is therefore no sign that it's stable. In the other limit, if its carbon can also become graphite with no barrier, which may be too easy, the precursor alone first goes on depositing at 50 °C in rev-vdW-DF2. Only bare C atoms and chains become graphite, so any other fragments can jam the face, and delay that by over 100 K. RuO2 leaves as fast as its vapour pressure in the model allows at 500 °C in RPBE. That rate is an upper bound, and the pressure can be several powers of ten off, so any etching, onset or end of growth there is unsure. Growth counts as self-limited at 275 to 650 °C in r²SCAN+rVV10, though it's unlimited at a lower temperature. Only thresholds tell the two apart, so it may still rise in step with the dose. Up to 400 °C the film is etched as RuO4 in only some functionals (350 to 400 °C in RPBE), so that may be their error.", "rev-vdW-DF2": 250.0, "r²SCAN+rVV10": 150.0, "optB88-vdW": 250.0, "RPBE": 0.0}, {"member": "O2 and then NH3", "note": "With shared crowding, 0 K. The precursor's own deposition leaves 0 K of rev-vdW-DF2's window if its carbon can also become graphite with no barrier. At 350 °C rev-vdW-DF2 favours solid C after Ru(C6H6)(chd), by 0.57 eV an atom; and RuO2 after O2, by 0.64 eV an atom; and RuO2 after NH3, by 0.34 eV an atom. The model keeps such atoms on top, for another dose to remove, so a real film may be less pure, or that solid. Its outcome depends on steps whose tops weren't found. The precursor's carbon has no sink in the model's main runs, so any that stays shuts the face, and limits the growth by assumption. A lack of deposition by the precursor alone, or a window's upper end, is therefore no sign that it's stable. In the other limit, if its carbon can also become graphite with no barrier, which may be too easy, the precursor alone first goes on depositing at 50 °C in rev-vdW-DF2. Only bare C atoms and chains become graphite, so any other fragments can jam the face, and delay that by over 100 K. RuO2 leaves as fast as its vapour pressure in the model allows at 500 °C in RPBE. That rate is an upper bound, and the pressure can be several powers of ten off, so any etching, onset or end of growth there is unsure. Up to 400 °C the film is etched as RuO4 in only some functionals (350 to 400 °C in RPBE), so that may be their error.", "rev-vdW-DF2": 125.0, "r²SCAN+rVV10": 100.0, "optB88-vdW": 100.0, "RPBE": 0.0}, {"member": "O3", "note": "With shared crowding, 0 K. The precursor's own deposition leaves 0 K of rev-vdW-DF2's window if its carbon can also become graphite with no barrier. At 350 °C rev-vdW-DF2 favours solid C after Ru(C6H6)(chd), by 0.57 eV an atom; and RuO2 after O3, by 0.77 eV an atom. The model keeps such atoms on top, for another dose to remove, so a real film may be less pure, or that solid. Its outcome depends on steps whose tops weren't found. The precursor's carbon has no sink in the model's main runs, so any that stays shuts the face, and limits the growth by assumption. A lack of deposition by the precursor alone, or a window's upper end, is therefore no sign that it's stable. In the other limit, if its carbon can also become graphite with no barrier, which may be too easy, the precursor alone first goes on depositing at 50 °C in rev-vdW-DF2. Only bare C atoms and chains become graphite, so any other fragments can jam the face, and delay that by over 100 K. Up to 400 °C the film is etched as RuO4 in only some functionals (350 to 400 °C in RPBE), so that may be their error.", "rev-vdW-DF2": 125.0, "r²SCAN+rVV10": 100.0, "optB88-vdW": 100.0, "RPBE": 0.0}, {"member": "O3 and then H2", "note": "With shared crowding, 0 K. The precursor's own deposition leaves 75 K of rev-vdW-DF2's window if its carbon can also become graphite with no barrier. At 300 °C rev-vdW-DF2 favours solid C after Ru(C6H6)(chd), by 0.56 eV an atom; and RuO2 after O3, by 0.80 eV an atom. The model keeps such atoms on top, for another dose to remove, so a real film may be less pure, or that solid. Its outcome depends on steps whose tops weren't found. The precursor's carbon has no sink in the model's main runs, so any that stays shuts the face, and limits the growth by assumption. A lack of deposition by the precursor alone, or a window's upper end, is therefore no sign that it's stable. In the other limit, if its carbon can also become graphite with no barrier, which may be too easy, the precursor alone first goes on depositing at 50 °C in rev-vdW-DF2. Only bare C atoms and chains become graphite, so any other fragments can jam the face, and delay that by over 100 K. Growth counts as self-limited at 275 to 650 °C in r²SCAN+rVV10, though it's unlimited at a lower temperature. Only thresholds tell the two apart, so it may still rise in step with the dose. Up to 400 °C the film is etched as RuO4 in only some functionals (350 to 400 °C in RPBE), so that may be their error.", "rev-vdW-DF2": 250.0, "r²SCAN+rVV10": 150.0, "optB88-vdW": 250.0, "RPBE": 0.0}, {"member": "chd", "note": "The precursor's carbon has no sink in the model's main runs, so any that stays shuts the face, and limits the growth by assumption. A lack of deposition by the precursor alone, or a window's upper end, is therefore no sign that it's stable. In the other limit, if its carbon can also become graphite with no barrier, which may be too easy, the precursor alone first goes on depositing at 50 °C in rev-vdW-DF2. Only bare C atoms and chains become graphite, so any other fragments can jam the face, and delay that by over 100 K. Growth counts as self-limited at 125 °C in rev-vdW-DF2, though it's unlimited at a lower temperature. Only thresholds tell the two apart, so it may still rise in step with the dose.", "rev-vdW-DF2": 0.0, "r²SCAN+rVV10": 0.0, "optB88-vdW": 0.0, "RPBE": 0.0}], "agreement": {"margin": 25.0, "all methods but RPBE": {"on_each_member's_sign": {"agree": 8, "disagree": 0, "too_close_to_tell": 14}, "on_each_pair's_order": {"agree": 119, "disagree": 0, "too_close_to_tell": 112}}, "all methods": {"on_each_member's_sign": {"agree": 0, "disagree": 0, "too_close_to_tell": 22}, "on_each_pair's_order": {"agree": 0, "disagree": 0, "too_close_to_tell": 231}}, "r²SCAN+rVV10 against rev-vdW-DF2": {"on_each_member's_sign": {"agree": 8, "disagree": 0, "too_close_to_tell": 14}, "on_each_pair's_order": {"agree": 123, "disagree": 0, "too_close_to_tell": 108}, "mean_difference": -28.4, "mean_absolute_difference_as_percent_of_the_mean_size": 41.0, "mean_absolute_difference_in_changes_between_members_as_percent_of_their_mean_size": 41.2}, "optB88-vdW against rev-vdW-DF2": {"on_each_member's_sign": {"agree": 9, "disagree": 0, "too_close_to_tell": 13}, "on_each_pair's_order": {"agree": 135, "disagree": 0, "too_close_to_tell": 96}, "mean_difference": -6.82, "mean_absolute_difference_as_percent_of_the_mean_size": 9.8, "mean_absolute_difference_in_changes_between_members_as_percent_of_their_mean_size": 10.9}, "RPBE against rev-vdW-DF2": {"on_each_member's_sign": {"agree": 0, "disagree": 0, "too_close_to_tell": 22}, "on_each_pair's_order": {"agree": 0, "disagree": 0, "too_close_to_tell": 231}, "mean_difference": -69.3, "mean_absolute_difference_as_percent_of_the_mean_size": 100.0, "mean_absolute_difference_in_changes_between_members_as_percent_of_their_mean_size": 100.0}}}]}